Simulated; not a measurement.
{"formula": "Ra3P6O6N8", "space_group": "P-3", "property": "Bader charges", "method": {"name": "r²SCAN, with Bader's analysis of the density", "program": "our DFT code", "known_error": "In our tests on over 100 crystals, our DFT code's and VASP's mean charges of an element differed by 0.01 e in the median, and by about 0.3 e at most, in perchlorates, where our DFT code's match a calculation with all the electrons."}, "notes": ["A Bader charge is not an oxidation state: in a salt it's usually smaller, and in an alloy it also counts how the atoms share the space.", "Our own script averages the atoms' charges, and gives any maximum of the density on a bond between two like atoms of a non-metal or metalloid to those atoms.", "The values leave out spin–orbit coupling.", "The remaining notes are on the crystal's structure and ground state.", "Nearly all the compounds of Ra from which the hull is built are copies of like elements' compounds, so a missing competing phase is likelier than usual.", "The gap in r²SCAN is typically 20 to 30% too narrow, by our tests."], "structure": {"cell": {"a": 7.469, "c": 6.521}, "sites": [["Ra", "1a", 0, 0, 0], ["Ra", "2d", "1/3", "2/3", 0.1142], ["P", "6g", 0.1771, 0.4012, 0.5989], ["O", "6g", 0.0802, 0.3697, 0.8119], ["N", "2d", "1/3", "2/3", 0.5689], ["N", "6g", 0.0213, 0.328, 0.4064]], "relaxed_in": "r²SCAN", "starting_structure": "a guess, made by putting other elements into another crystal's structure, with its cell estimated from like compounds, by learned potentials and a fit to DFT's volumes"}, "values": {"mean_charges_e": {"Ra": 1.7, "P": 3.69, "O": -1.59, "N": -2.21}, "mean_basin_volumes_Å3": {"Ra": 27.2, "P": 3.3, "O": 15.4, "N": 15.2}}, "ground_state": {"method": "r²SCAN", "program": "our DFT code", "energy_above_hull_meV_per_atom": 0, "magnetic_order": "none"}, "run_times": {"this_property": ["Our DFT code, r²SCAN single point with Bader charges (23 atoms, 150 k-points): 27 s on 16 vCPUs (Intel Xeon)."]}}